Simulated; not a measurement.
{"film": "amorphous In–Mg–Zn oxide (In:Mg:Zn = 3:1:2)", "defect": "an oxygen vacancy", "series": "Oxygen vacancies in amorphous In–Mg–Zn oxide (In:Mg:Zn = 3:1:2), from site to site", "method": "Plane-wave PAW DFT in our DFT code, at the one k-point (¼, ¼, ¼) and at the film's own fixed lattice. r²SCAN found the structures, with the middle of a smooth cutoff at 330 eV in the searches and then at 540 eV. HSE06, DD-PBE0 and HISS are single points at those structures, at 510 eV. DD-PBE0 has 1/ε∞ = 0.265 of exact exchange, by the film's calculated ε∞, and HISS is a double range-separated hybrid. An even number of electrons was relaxed without spin, and then tested for a lower magnetic state in r²SCAN, but in the hybrids only at saddles with a narrow gap. \"HSE06, relaxed\" is no single point, but has each structure converged again in HSE06. At each charge DFT relaxed starting structures about the site, and for a full shell that stayed there a learned potential proposed more. The lowest form at the site was taken, which needn't be the lowest in the cell. Where hops were searched, it then settled, step by step, into any lower minimum that it reaches with its electrons kept, either over less than 0.2 eV or, if that minimum is no hop away, by a way no higher than its lowest hop. Values are for the settled form unless they say otherwise. A vacancy lies at that O site of the perfect film which is left over when all O are matched to those by the least movement, so it can move while trapped electrons stay on some of the same metals. An ionised one often settles at another site, and its main level then includes that move. Annealing, which wasn't done, would let an ionised one find lower sites and the glass close up further about it, and so raise its levels. Where no other start held two electrons, some moved metals or an O by 1 to 3 Å to make room for them, and how fast such a form arises is unknown. A hop moves an O or H by over 1.5 Å to another site, or changes what an H is bonded to. It keeps any trapped electrons at every minimum and saddle on its way, and in r²SCAN has a barrier back of at least 0.15 eV. Its barrier is r²SCAN's highest saddle over the start, with no zero-point energy or correction for images. Where it has several, those within 0.1 eV of that one were tested too, and some lower ones, as where its prefactor is large. Its rate adds the waiting time over any of them that lengthens the wait by a quarter or more in some method. An untested one may still be the slowest. A rate is along that one way, and counts no time in any minimum but the start. A hop's end may fall further. A single hop may be undone, so these aren't the activation energies of diffusion. Climbing-image nudged elastic bands (NEBs) ran towards the likeliest neighbouring minima. A saddle was sought at each hump, and any that converged was relaxed down both sides, until saddles, or NEBs with no hump, joined the two ends, or a few rounds had run. The lowest hops found are given, with each sort of end in turn. Rates are from harmonic transition-state theory with quantum modes and no thermal expansion, times Skodje and Truhlar's tunnelling factor for a parabolic barrier. A prefactor is one saddle's rate divided by exp(−barrier/kT), so it includes the zero-point energy, which the barrier leaves out. Every method's rate has r²SCAN's prefactor, in which any other mode within 15 cm⁻¹ of zero counts as 15. The modes are the whole cell's, at the lower cutoff. Structures and charges are r²SCAN's. A metal counts as bonded to O and to H within 2.65 and 2.45 Å for In, 2.65 and 2.45 Å for Mg and 2.5 and 2.25 Å for Zn. A bond to O is broken or made if it passes that by 0.15 Å on both sides. Coordinates are in Å from the O, the vacant site, the H or the middle of two H.", "film's_making": "The film is modelled by 6 cubic and periodic cells of 162 atoms, with no surface and no hydrogen of their own. They're fully oxidised (In at +3, Mg at +2, Zn at +2), so no cation dopes them, and they have no carriers. A learned potential cooled each from a melt, at 30 K/ps from 1,900 to 700 K, at no pressure. Its cations began mixed at random, and cells so small can't show whether they would separate. 1 more of this film's cells was dropped for beginning to crystallise. r²SCAN relaxed the cells to zero pressure, though a cube keeps a shear stress, mostly of 1 to 2 GPa, and aged them: it put a vacancy (neutral, and +2) or a proton at each O, or a hydride beside each metal atom, relaxed, undid that and relaxed again, and kept forms that were over 0.04 eV lower with no O–O or metal–metal bond. A wider search can still find lower ones. A sputtered or ALD film isn't made so, and its structure may differ.", "known_errors": "A random sample of defects was repeated, across some tens of amorphous oxides of In or Sn with various other cations. At the same structures, 55 r²SCAN barriers differed in VASP by 0.04 eV (root mean square; 5% of their mean). Against the RPA at the same structures, 227 barriers differed by 14% of their mean in r²SCAN, 8% in HSE06, 7% in DD-PBE0 and 18% in HISS (root mean squares). On average r²SCAN's were 7% lower, and HISS's 7% higher. The following tests are of the same methods in amorphous In–Ga–Zn oxides, and not in this film. At 34 sites r²SCAN's search was repeated with twice the effort and another seed. Of their 50 lowest barriers, 37 stayed within 0.05 eV. The rest moved by a median of 24%, and three several-fold, mostly as the defect began in another form. At the full cutoff and with opposite finite differences, 12 hops' r²SCAN prefactors moved by 0.08 of a decade (root mean square; 20%), but the harmonic approximation itself wasn't tested. Converged again in cells eight times as large, in r²SCAN at the lower cutoff, 61 barriers moved by 0.10 eV (root mean square; 12% of their mean), and most where the defect rearranges the film widely. Nine more had saddles whose filled level lay over r²SCAN's conduction edge or within 0.3 eV of it, and at least four of those ionised. Even with their electrons kept at the defect, the nine fell by 25% on average (17% in HSE06 at those structures), and two by over 75%. ", "lab_check": "Nothing that this method gives for defects in this film has been checked against measurements. Against six measured amorphous oxides with Sn or Mg, HSE06's gaps were on average 31% too narrow, and HISS's and DD-PBE0's 12 and 15% off (root mean squares). What follows is of the same method in oxides of In, Ga and Zn alone. We found no measured barrier or rate that is known to be this defect's, so these values are unchecked. Models of films' anneals and transistors' drift that were built on like calculations have missed their tests against measurements.", "cell": {"atoms": "In36 Mg12 Zn24 O90", "side_Å": 12.83, "film's_density_g/cm³": 5.93}, "site": "cell 4, site 116 (InZn4), an O that was chosen at random, apart from its cell's others, but its defect then led to a lower form of the cell, in which it needn't be a typical one", "charges": [{"charge": "+2", "start": {"vacant_O_site_in_the_perfect_film": {"its_metals_(and_how_many_O_each_has)": "Zn at 2.01 Å (4 O), Zn at 2.06 Å (4 O), Zn at 2.08 Å (4 O), Zn at 2.21 Å (4 O), In at 2.33 Å (6 O)", "Bader_charge_e": -1.3, "electron's_potential_energy_over_the_mean_at_O_eV": 0.26}}, "search": "11 relaxations at neighbouring places, 24 NEBs and 23 saddles", "hops": [{"hop": "the vacancy moves", "saddles_on_the_way": 2, "film's_change": {"furthest_move": "O by 2.28 Å", "move_over_0.5_Å": "4 O, 2 Zn, 2 In and 1 Mg", "bonds_broken": "2 In–O, 2 Mg–O and 6 Zn–O", "bonds_made": "5 In–O, 1 Mg–O and 3 Zn–O"}, "saddle": {"its_unstable_mode_moves_most": "O", "moving_O's_metals": "Zn at 1.87 Å (3 O), Zn at 1.96 Å (4 O), Zn at 2.38 Å (4 O)", "atoms_within_3.5_Å_of_the_moving_O_xyz": "O 0.00 0.00 0.00; Zn -0.78 -1.69 -0.19; Zn 1.82 -0.07 -0.71; Zn -0.33 0.37 -2.32; Zn 1.12 0.42 2.40; In -2.45 1.26 -0.13; O -2.64 -0.95 -0.11; O -1.62 1.76 1.66; O 1.15 -0.72 -2.63; O 2.32 1.86 -0.61; O 2.85 -1.53 0.00; O -2.20 0.81 -2.29; Zn 0.83 2.95 -1.17; O 1.30 2.24 2.19; O -0.10 -3.47 -0.18", "imaginary_wavenumber_cm⁻¹": 150}, "end": {"metals_about_the_emptied_site": "MgZn3"}, "end_over_the_start_eV": {"r²SCAN": 0.51, "HSE06": 0.51, "DD-PBE0": 0.51, "HISS": 0.48, "HSE06, relaxed": 0.5}, "barrier_eV": {"r²SCAN": 0.95, "HSE06": 1.03, "DD-PBE0": 1.04, "HISS": 1.13, "HSE06, relaxed": 1.02}, "barrier's_range_across_methods": {"eV": 0.18, "percent_of_their_mean": 17}, "zero-point_change_eV": -0.02, "rates": {"100 °C": {"prefactor_THz": 99.0, "log10_of_the_rate_per_second": {"r²SCAN": 1.1, "HSE06": 0.1, "DD-PBE0": 0.0, "HISS": -1.3, "HSE06, relaxed": 0.2}, "range_in_decades": 2.4}, "250 °C": {"prefactor_THz": 110.0, "log10_of_the_rate_per_second": {"r²SCAN": 4.8, "HSE06": 4.1, "DD-PBE0": 4.0, "HISS": 3.1, "HSE06, relaxed": 4.2}, "range_in_decades": 1.7}, "400 °C": {"prefactor_THz": 110.0, "log10_of_the_rate_per_second": {"r²SCAN": 6.9, "HSE06": 6.3, "DD-PBE0": 6.3, "HISS": 5.6, "HSE06, relaxed": 6.4}, "range_in_decades": 1.3}}}, {"hop": "the vacancy moves", "saddles_on_the_way": 2, "film's_change": {"furthest_move": "O by 2.05 Å", "move_over_0.5_Å": "3 O and 4 Zn", "bonds_broken": "1 In–O and 5 Zn–O", "bonds_made": "2 In–O and 5 Zn–O"}, "saddle": {"its_unstable_mode_moves_most": "O", "moving_O's_metals": "Zn at 1.88 Å (4 O), Zn at 1.93 Å (3 O), Zn at 2.17 Å (4 O)", "atoms_within_3.5_Å_of_the_moving_O_xyz": "O 0.00 0.00 0.00; Zn 0.79 -1.70 -0.09; Zn -0.71 1.72 -0.51; Zn -1.35 -0.81 -1.49; O -1.14 1.01 -2.26; O -0.16 -2.25 -1.87; O 0.27 0.83 3.01; O 2.56 -1.21 -1.45; In 2.94 0.73 -1.03; O -0.99 2.93 0.91; Zn 1.97 1.35 2.21; Mg 1.15 -1.09 -2.87; Zn 0.13 -1.06 3.12; Zn -1.37 1.74 2.46; O -0.60 -2.57 2.19", "imaginary_wavenumber_cm⁻¹": 93}, "end": {"metals_about_the_emptied_site": "InZn3"}, "end_over_the_start_eV": {"r²SCAN": 0.5, "HSE06": 0.46, "DD-PBE0": 0.45, "HISS": 0.42, "HSE06, relaxed": 0.45}, "barrier_eV": {"r²SCAN": 1.15, "HSE06": 1.16, "DD-PBE0": 1.17, "HISS": 1.21, "HSE06, relaxed": 1.16}, "barrier's_range_across_methods": {"eV": 0.06, "percent_of_their_mean": 5}, "zero-point_change_eV": 0.0, "rates": {"100 °C": {"prefactor_THz": 19.0, "log10_of_the_rate_per_second": {"r²SCAN": -2.2, "HSE06": -2.4, "DD-PBE0": -2.5, "HISS": -3.0, "HSE06, relaxed": -2.4}, "range_in_decades": 0.8}, "250 °C": {"prefactor_THz": 20.0, "log10_of_the_rate_per_second": {"r²SCAN": 2.3, "HSE06": 2.1, "DD-PBE0": 2.1, "HISS": 1.7, "HSE06, relaxed": 2.2}, "range_in_decades": 0.6}, "400 °C": {"prefactor_THz": 21.0, "log10_of_the_rate_per_second": {"r²SCAN": 4.8, "HSE06": 4.6, "DD-PBE0": 4.6, "HISS": 4.3, "HSE06, relaxed": 4.7}, "range_in_decades": 0.5}}}, {"hop": "the vacancy moves", "saddles_on_the_way": 3, "film's_change": {"furthest_move": "O by 2.57 Å", "move_over_0.5_Å": "5 O, 2 In and 1 Zn", "bonds_broken": "4 In–O, 2 Mg–O and 2 Zn–O", "bonds_made": "5 In–O and 4 Zn–O"}, "saddle": {"its_unstable_mode_moves_most": "O", "moving_O's_metals": "Zn at 1.90 Å (4 O), Zn at 1.97 Å (4 O), In at 2.14 Å (5 O)", "atoms_within_3.5_Å_of_the_moving_O_xyz": "O 0.00 0.00 0.00; Zn 0.65 -0.15 -1.78; Zn 0.28 -1.57 1.15; In -1.50 1.04 1.13; O -1.77 -1.24 1.23; In -2.12 -1.47 -0.86; O 0.90 1.85 -1.92; Zn 1.48 2.40 -0.11; O -0.71 -1.53 -2.48; O 2.31 -1.08 -1.61; Zn 3.01 -0.42 0.16; O -0.46 1.47 2.81; O -1.31 2.92 0.04; O 1.54 -1.41 2.56; O 3.12 1.51 0.44", "imaginary_wavenumber_cm⁻¹": 136}, "end": {"metals_about_the_emptied_site": "In3Zn"}, "end_over_the_start_eV": {"r²SCAN": 0.87, "HSE06": 0.9, "DD-PBE0": 0.91, "HISS": 1.04, "HSE06, relaxed": 0.91}, "barrier_eV": {"r²SCAN": 1.28, "HSE06": 1.29, "DD-PBE0": 1.3, "HISS": 1.42, "HSE06, relaxed": 1.3}, "barrier's_range_across_methods": {"eV": 0.14, "percent_of_their_mean": 10}, "zero-point_change_eV": -0.02, "rates": {"100 °C": {"prefactor_THz": 31.0, "log10_of_the_rate_per_second": {"r²SCAN": -3.9, "HSE06": -3.9, "DD-PBE0": -4.1, "HISS": -5.7, "HSE06, relaxed": -4.1}, "range_in_decades": 1.9}, "250 °C": {"prefactor_THz": 32.0, "log10_of_the_rate_per_second": {"r²SCAN": 1.1, "HSE06": 1.1, "DD-PBE0": 0.9, "HISS": -0.2, "HSE06, relaxed": 1.0}, "range_in_decades": 1.3}, "400 °C": {"prefactor_THz": 32.0, "log10_of_the_rate_per_second": {"r²SCAN": 3.9, "HSE06": 3.9, "DD-PBE0": 3.7, "HISS": 2.8, "HSE06, relaxed": 3.8}, "range_in_decades": 1.0}}}]}, {"charge": "0", "start": {"vacant_O_site_in_the_perfect_film": {"its_metals_(and_how_many_O_each_has)": "Zn at 2.01 Å (4 O), Zn at 2.06 Å (4 O), Zn at 2.08 Å (4 O), Zn at 2.21 Å (4 O), In at 2.33 Å (6 O)", "Bader_charge_e": -1.3, "electron's_potential_energy_over_the_mean_at_O_eV": 0.26}, "trapped_electrons": {"of_the_highest_filled_level": "Zn with 3 O has 14% (and gains 0.44 e), Zn with 3 O has 13% (and gains 0.39 e), Zn with 3 O has 12% (and gains 0.35 e)", "closest_of_those_metals": "Zn–Zn at 2.52 Å, against 3.10 in the perfect film"}}, "search": "12 relaxations at neighbouring places, 14 NEBs and 16 saddles", "ionising": "It can give electrons to the conduction band. In r²SCAN the lowest such way found has its top 0.28 eV over the start. That is only an upper bound, and has no rate, since the band lies well over its true edge at this k-point.", "hops": "None with a converged saddle and its electrons trapped all the way was found within about 3.5 eV, which doesn't show that there is none.", "notes": ["The search went on past any minimum in which its electrons stayed on the same two metals, or in the same lone pair of a Sn, Sb or Ge, and counted that as its own site."]}], "note_on_the_runs": "A run of rough relaxations has up to four, with the time of all and the steps of the longest.", "run_times": ["rough r²SCAN relaxations of a search, in our DFT code, 12 runs (161 atoms): 316 to 706 s each on 4 vCPUs (AMD EPYC, Intel Xeon).", "rough r²SCAN bands, with their saddles and descents, in our DFT code, 86 runs (161 atoms): 187 to 3,605 s each on 4 vCPUs (AMD EPYC, Intel Xeon).", "r²SCAN saddle search and single point, in our DFT code, 4 runs (161 atoms): 309 to 695 s each on 8 vCPUs (AMD EPYC, Intel Xeon).", "single points in HSE06, DD-PBE0, HISS, with the search for lower states, in our DFT code, 6 runs (161 atoms): 561 to 913 s each on 16 vCPUs (AMD EPYC, Intel Xeon).", "HSE06 saddle search and single point, in our DFT code, 3 runs (161 atoms): 600 to 1,193 s each on 16 vCPUs (AMD EPYC, Intel Xeon).", "r²SCAN relaxation and single point, in our DFT code, 3 runs (161 atoms): 188 to 372 s each on 8 vCPUs (AMD EPYC, Intel Xeon).", "HSE06 relaxation and single point, in our DFT code, 3 runs (161 atoms): 521 to 620 s each on 16 vCPUs (AMD EPYC, Intel Xeon).", "the whole cell's rough r²SCAN force constants, by finite differences, in our DFT code, 4 runs (161 atoms): 184 to 213 s each on one H100."]}